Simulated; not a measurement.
{"property": "how strain changes a point defect's energies", "host": "wurtzite GaN", "formula": "GaN", "defect": "Ge on a site of Ga paired with Li on a site of Ga", "symbol": "Ge_Ga–Li_Ga", "method": "Plane-wave PAW DFT, in a supercell of 300 sites with one k-point at Γ, Gaussian smearing of 0.01 eV and no symmetry, at 0 K and without vibrations, dispersion or spin–orbit coupling. Each charge starts from its own lowest site, structure and spin, which a search of many sites, rebonded shapes and random moves had found in r²SCAN and HSE06, without strain and with an older build. HSE06 relaxed the atoms to 0.005 eV/Å without strain, and to 0.01 at each strain of the series. DD-r²SCAN, r²SCAN and HSEsol each moved the atoms again, without strain. Each method has its own lattice and elastic constants, and its cutoff's middle is 510 eV in HSE06, 570 eV in DD-r²SCAN, 570 eV in r²SCAN and 570 eV in HSEsol. DD-r²SCAN is a dielectric-dependent global hybrid on r²SCAN, whose 18.4% of exact exchange is the inverse of r²SCAN's optical permittivity. G₀W₀ gives only the slope of the host's gap, on r²SCAN's orbitals and lattice and among 6×6×2 k-points, and warned that its gap or screening isn't converged. Each relaxed cell was searched for lower electronic states, with an open shell's net spin held. A strained one starts from the unstrained structure and magnetic order, so another form may come lower under strain. Dipoles come from the stress less the perfect supercell's, averaged over the defect's own symmetry. Charged formation energies have Kumagai and Oba's correction, with r²SCAN's static permittivity and its slope in the strain. Their dipoles take the band edge's own slope, in place of the program's estimated offset.", "known_error": "Against measurements, and as a share of their mean size, HSE06 missed the volumes of 12 dopants in Si, Ge, GaAs and diamond by 20% on average, the pressure shifts of 16 levels in Si, Ge, GaAs and InP by 19%, and the traceless dipoles of 6 defects in Si and diamond by 26%, with every clear sign right. Most of those levels' shifts are largely the band's own. No other host was checked, and so no oxide or nitride.", "definitions": "Strain and stress are positive in tension. The conventional cell's a lies along x and its b in the plane of x and y, and tensors are listed as xx, yy, zz, yz, xz and xy. The elastic dipole is minus the formation energy's slope in the strain, with the atoms' chemical potentials fixed. The relaxation volume is that energy's slope in the pressure, where 1 Å³ is 6.24 meV/GPa. It's the crystal's change of volume at a fixed number of sites. An atom's listed neighbours are only its nearest, and may leave out bonds that are over about a tenth longer. A charged defect's values depend on where its electrons go, and have the Fermi level tied to the valence band's top unless they name the conduction band. Where a strain splits either edge, dipoles and slopes take its mean, while the series takes the highest valence state and the lowest conduction one. Under biaxial strain the crystal is a film on the named plane with a free face, and under uniaxial stress a bar along the named direction with free sides, both by linear elasticity. Slopes are for the printed orientation under each equivalent plane or direction. The series takes at each sign the one that lowers the energy most, as if the defect could turn. Each charge is oriented and turned by itself, so the difference of two charges' printed slopes needn't be a level's. The values hold only for the printed form and its copies under the host's symmetry. Any form on an unlike site or along an unlike bond (basal instead of along c, or the reverse) wasn't strained, though it can lie close in energy and have slopes of the other sign.", "notes": ["r²SCAN has no value for the charge +1, since its spin was shared out differently."], "host_crystal": {"space_group": "P6_3mc", "a_b_c_Å": {"HSE06": [3.185, 3.185, 5.178], "DD-r²SCAN": [3.171, 3.171, 5.157], "r²SCAN": [3.184, 3.184, 5.184], "HSEsol": [3.162, 3.162, 5.143]}, "volume_per_atom_Å3": {"HSE06": 11.37, "DD-r²SCAN": 11.23, "r²SCAN": 11.38, "HSEsol": 11.13}, "bulk_modulus_GPa": {"HSE06": 199, "DD-r²SCAN": 209, "r²SCAN": 196, "HSEsol": 210}, "elastic_constants_in_HSE06_GPa": {"C11": 368, "C12": 134, "C13": 96, "C33": 402, "C44": 101, "C66": 117}, "band_gap_eV": {"HSE06": 3.22, "DD-r²SCAN": 3.81, "r²SCAN": 2.37, "HSEsol": 3.33}, "gap_under_pressure_meV_per_GPa": {"HSE06": 38.6, "DD-r²SCAN": 37.6, "r²SCAN": 35.7, "HSEsol": 36.7, "G₀W₀": 46.2}, "dipole_to_add_per_unit_charge_for_the_conduction_band_in_HSE06_eV": [5.9, 5.9, 11.2, 0.0, 0.0, 0.0]}, "states": [{"charge": 1, "net_spin_μB": 2, "structure_in_HSE06": {"point_group_within_0.04_Å": "1", "in_words": "One Ge has 4 N at 1.83 to 1.90 Å, and lies on a site of Ga, which in the perfect crystal has 4 neighbours at a mean 1.95 Å. One Li has 2 N at 1.92 to 1.95 Å and 1 N at 2.22 Å, and lies 0.19 Å from a site of Ga, which in the perfect crystal has 4 neighbours at a mean 1.95 Å. The largest moments, in μB, are 0.69 on N and 0.68 on N.", "nearest_atoms_Å": ["Ge 0.75 1.35 0.07", "Li -0.75 -1.35 -0.07", "N -0.78 0.54 -0.54", "N 2.30 0.46 -0.53", "N 0.78 3.14 -0.53", "N 0.77 1.35 1.96", "N 0.80 -2.38 -0.55", "N -2.60 -2.45 -0.62", "N -0.82 -1.42 2.25"]}, "Bader_charges_and_volumes_in_HSE06": "Ge +2.12 e and 8.6 Å³; Li +0.88 e and 3.2 Å³; the perfect host's Ga +1.69 e and 9.1 Å³; the perfect host's N -1.69 e and 13.7 Å³", "elastic_dipole_eV": {"HSE06": [3.1, 6.5, -0.5, 0.0, 0.4, -0.5], "DD-r²SCAN": [3.4, 6.8, -0.4, 0.0, 0.4, -0.6], "HSEsol": [2.7, 6.6, -1.0, -0.1, 0.5, -0.5]}, "relaxation_volume_Å3": {"HSE06": 2.4, "DD-r²SCAN": 2.5, "HSEsol": 2.1}, "relaxation_volume_with_the_Fermi_level_at_the_conduction_band_Å3": {"HSE06": 8.6, "DD-r²SCAN": 8.5, "HSEsol": 8.0}, "slopes_of_the_formation_energy": {"meV_per_%_of_biaxial_strain": {"(0 0 1)": {"HSE06": -98, "DD-r²SCAN": -104, "HSEsol": -98}}, "meV_per_%_of_strain_under_uniaxial_stress": {"[1 0 0]": {"HSE06": -11, "DD-r²SCAN": -13, "HSEsol": -6}, "[1 1 0]": {"HSE06": -39, "DD-r²SCAN": -40, "HSEsol": -40}, "[0 1 0]": {"HSE06": -51, "DD-r²SCAN": -53, "HSEsol": -52}}}}, {"charge": 0, "net_spin_μB": 1, "structure_in_HSE06": {"point_group_within_0.04_Å": "m", "in_words": "One Ge has 4 N at 1.83 to 1.89 Å, and lies on a site of Ga, which in the perfect crystal has 4 neighbours at a mean 1.95 Å. One Li has 3 N at 1.95 to 2.01 Å, and lies 0.23 Å from a site of Ga, which in the perfect crystal has 4 neighbours at a mean 1.95 Å. The largest moments, in μB, are 0.70 on N.", "nearest_atoms_Å": ["Ge 0.00 -0.93 -1.17", "Li 0.00 0.93 1.17", "N 0.00 -1.01 0.66", "N 1.54 -1.81 -1.82", "N 0.00 0.85 -1.80", "N -1.54 -1.81 -1.82", "N 1.66 1.88 0.76", "N -1.66 1.88 0.76", "N 0.00 0.93 3.59"]}, "Bader_charges_and_volumes_in_HSE06": "Ge +2.11 e and 8.6 Å³; Li +0.87 e and 3.1 Å³", "elastic_dipole_eV": {"HSE06": [2.3, 2.0, -0.7, 0.9, 0.0, 0.0], "DD-r²SCAN": [2.5, 2.1, -0.8, 0.9, 0.0, 0.0], "r²SCAN": [2.1, 1.6, -2.1, 1.1, 0.0, 0.0], "HSEsol": [2.4, 2.0, -1.1, 0.9, 0.0, 0.0]}, "relaxation_volume_Å3": {"HSE06": 1.0, "DD-r²SCAN": 1.0, "r²SCAN": 0.5, "HSEsol": 0.8}, "slopes_of_the_formation_energy": {"meV_per_%_of_biaxial_strain": {"(0 0 1)": {"HSE06": -47, "DD-r²SCAN": -50, "r²SCAN": -47, "HSEsol": -49}}, "meV_per_%_of_strain_under_uniaxial_stress": {"[1 0 0]": {"HSE06": -18, "DD-r²SCAN": -19, "r²SCAN": -19, "HSEsol": -19}, "[1 1 0], [0 1 0]": {"HSE06": -15, "DD-r²SCAN": -16, "r²SCAN": -14, "HSEsol": -15}}}}, {"charge": -1, "net_spin_μB": 0, "structure_in_HSE06": {"point_group_within_0.1_Å": "m", "in_words": "One Ge has 4 N at 1.82 to 1.90 Å, and lies on a site of Ga, which in the perfect crystal has 4 neighbours at a mean 1.95 Å. One Li has 4 N at 2.02 to 2.10 Å, and lies on a site of Ga, which in the perfect crystal has 4 neighbours at a mean 1.95 Å.", "nearest_atoms_Å": ["Ge 0.00 -0.93 -1.28", "Li 0.00 0.93 1.28", "N 0.00 -1.03 0.54", "N 0.00 0.83 -1.93", "N 1.54 -1.82 -1.94", "N -1.54 -1.82 -1.94", "N 1.66 1.87 0.62", "N -1.66 1.87 0.62", "N 0.00 0.91 3.31"]}, "Bader_charges_and_volumes_in_HSE06": "Ge +2.11 e and 8.6 Å³; Li +0.87 e and 3.0 Å³", "elastic_dipole_eV": {"HSE06": [-1.1, -1.3, 0.9, 0.4, 0.0, 0.0], "DD-r²SCAN": [-1.1, -1.3, 0.9, 0.4, 0.0, 0.0], "r²SCAN": [-1.3, -1.6, 0.9, 0.4, 0.0, 0.0], "HSEsol": [-1.2, -1.4, 0.9, 0.4, 0.0, 0.0]}, "relaxation_volume_Å3": {"HSE06": -0.4, "DD-r²SCAN": -0.4, "r²SCAN": -0.6, "HSEsol": -0.4}, "relaxation_volume_with_the_Fermi_level_at_the_conduction_band_Å3": {"HSE06": -6.6, "DD-r²SCAN": -6.4, "r²SCAN": -6.3, "HSEsol": -6.3}, "slopes_of_the_formation_energy": {"meV_per_%_of_biaxial_strain": {"(0 0 1)": {"HSE06": 27, "DD-r²SCAN": 29, "r²SCAN": 33, "HSEsol": 30}}, "meV_per_%_of_strain_under_uniaxial_stress": {"[1 0 0]": {"HSE06": 8, "DD-r²SCAN": 8, "r²SCAN": 10, "HSEsol": 9}, "[1 1 0], [0 1 0]": {"HSE06": 10, "DD-r²SCAN": 10, "r²SCAN": 12, "HSEsol": 11}}}}], "levels": [{"transition": "(+1/0)", "notes": ["These charges' lowest forms are different centres, on unlike sites, along unlike axes or with their parts exchanged. So this level and its shifts hold only if the defect can move from one to the other."], "above_the_valence_band_eV": {"HSE06": 0.26, "DD-r²SCAN": 0.52, "HSEsol": 0.21}, "growth_of_its_distance_from_the_valence_band_meV_per_GPa": {"HSE06": -9, "DD-r²SCAN": -10, "HSEsol": -8}, "growth_of_its_distance_from_the_conduction_band_meV_per_GPa": {"HSE06": 48, "DD-r²SCAN": 47, "HSEsol": 45}}, {"transition": "(0/-1)", "above_the_valence_band_eV": {"HSE06": 0.83, "DD-r²SCAN": 1.09, "r²SCAN": 0.37, "HSEsol": 0.76}, "growth_of_its_distance_from_the_valence_band_meV_per_GPa": {"HSE06": -8, "DD-r²SCAN": -8, "r²SCAN": -6, "HSEsol": -8}, "growth_of_its_distance_from_the_conduction_band_meV_per_GPa": {"HSE06": 47, "DD-r²SCAN": 46, "r²SCAN": 42, "HSEsol": 45}}], "agreement_of_the_methods": "Each of the defect's volumes and slopes has 3 to 4 methods. Of the 18 that aren't close to zero, they agree on every sign, and their range is a median 10% of the largest size. They agree on the order of the charges' volumes.", "series_in_HSE06": {"hydrostatic_pressure": {"volume_change_%": [-1.5, 0.0, 1.5], "pressure_GPa": [3.09, 0.0, -2.88], "band_gap_eV": [3.341, 3.225, 3.11], "charge_+1": {"change_in_formation_energy_meV": [39, 0, -49], "the_same_at_the_conduction_band_meV": [155, 0, -164], "mean_distance_from_Ge_to_its_4_nearest_N_Å": [1.866, 1.874, 1.882], "mean_distance_from_Li_to_its_2_nearest_N_Å": [1.923, 1.933, 1.941]}, "charge_0": {"change_in_formation_energy_meV": [13, 0, -23], "mean_distance_from_Ge_to_its_4_nearest_N_Å": [1.867, 1.875, 1.882], "mean_distance_from_Li_to_its_3_nearest_N_Å": [1.954, 1.97, 1.985]}, "charge_-1": {"change_in_formation_energy_meV": [-12, 0, 3], "mean_distance_from_Ge_to_its_4_nearest_N_Å": [1.867, 1.875, 1.882], "mean_distance_from_Li_to_its_4_nearest_N_Å": [2.022, 2.043, 2.064]}, "(+1/0)_between_different_centres_above_the_valence_band_eV": [0.236, 0.262, 0.288], "(0/-1)_above_the_valence_band_eV": [0.802, 0.828, 0.853]}, "biaxial_strain_on_(0 0 1)": {"strain_%": [-2.0, -1.0, 0.0, 1.0, 2.0], "stress_GPa": [-9.77, -4.71, 0.0, 4.37, 8.4], "volume_change_per_unit_strain": 1.52, "band_gap_eV": [3.321, 3.282, 3.225, 3.094, 2.944], "rise_of_the_valence_top_beyond_its_mean_slope_meV": [15, 4, 0, 62, 137], "charge_+1": {"change_in_formation_energy_meV": [165, 91, 0, -46, -100], "the_same_at_the_conduction_band_meV": [261, 148, 0, -177, -381], "mean_distance_from_Ge_to_its_4_nearest_N_Å": [1.859, 1.867, 1.874, 1.881, 1.888], "mean_distance_from_Li_to_its_2_nearest_N_Å": [1.905, 1.919, 1.933, 1.947, 1.962]}, "charge_0": {"change_in_formation_energy_meV": [70, 41, 0, -53, -116], "mean_distance_from_Ge_to_its_4_nearest_N_Å": [1.857, 1.866, 1.875, 1.883, 1.892], "mean_distance_from_Li_to_its_3_nearest_N_Å": [1.923, 1.946, 1.97, 1.996, 2.022]}, "charge_-1": {"change_in_formation_energy_meV": [-103, -40, 0, -42, -112], "mean_distance_from_Ge_to_its_4_nearest_N_Å": [1.857, 1.866, 1.875, 1.883, 1.892], "mean_distance_from_Li_to_its_4_nearest_N_Å": [2.001, 2.022, 2.043, 2.066, 2.088]}, "(+1/0)_between_different_centres_above_the_valence_band_eV": [0.166, 0.212, 0.262, 0.255, 0.245], "(0/-1)_above_the_valence_band_eV": [0.655, 0.747, 0.828, 0.839, 0.832]}, "uniaxial_stress_along_[1 0 0]_unless_another_is_named": {"strain_%": [-1.0, 0.0, 1.0], "stress_GPa": [-3.15, 0.0, 3.02], "volume_change_per_unit_strain": 0.52, "band_gap_eV": [3.206, 3.225, 3.166], "rise_of_the_valence_top_beyond_its_mean_slope_meV": [39, 0, 36], "charge_+1": {"direction": ["[1 0 0]", null, "[0 1 0]"], "change_in_formation_energy_meV": [42, 0, -17], "the_same_at_the_conduction_band_meV": [23, 0, -76], "mean_distance_from_Ge_to_its_4_nearest_N_Å": [1.871, 1.874, 1.877], "mean_distance_from_Li_to_its_2_nearest_N_Å": [1.932, 1.933, 1.941]}, "charge_0": {"direction": ["[1 1 0]", null, "[1 0 0]"], "change_in_formation_energy_meV": [12, 0, -20], "mean_distance_from_Ge_to_its_4_nearest_N_Å": [1.872, 1.875, 1.878], "mean_distance_from_Li_to_its_3_nearest_N_Å": [1.962, 1.97, 1.978]}, "charge_-1": {"direction": ["[1 1 0]", null, "[1 0 0]"], "change_in_formation_energy_meV": [-51, 0, -30], "mean_distance_from_Ge_to_its_4_nearest_N_Å": [1.872, 1.875, 1.878], "mean_distance_from_Li_to_its_4_nearest_N_Å": [2.036, 2.043, 2.051]}, "(+1/0)_between_different_centres_above_the_valence_band_eV": [0.232, 0.262, 0.258], "(0/-1)_above_the_valence_band_eV": [0.764, 0.828, 0.818]}}, "run_times": ["HSE06 relaxation and search for lower states of the perfect supercell, in the DFT code (300 atoms): 44 s on one H100.", "HSE06 relaxation and search for lower states, in the DFT code, 3 runs (300 atoms): 49 to 57 s each on one H100.", "HSE06 relaxations and searches for lower states under strain of the perfect supercell, in the DFT code, 5 runs (300 atoms): 83 to 145 s each on one H200.", "HSE06 relaxations and searches for lower states under strain, in the DFT code, 3 runs (300 atoms): 331 to 353 s each on one H100.", "DD-r²SCAN relaxation and search for lower states of the perfect supercell, in the DFT code (300 atoms): 58 s on one H200.", "DD-r²SCAN relaxation and search for lower states, in the DFT code, 3 runs (300 atoms): 67 to 79 s each on one H100.", "r²SCAN relaxation and search for lower states of the perfect supercell, in the DFT code (300 atoms): 103 s on 32 vCPUs (AMD EPYC).", "r²SCAN relaxation and search for lower states, in the DFT code, 3 runs (300 atoms): 134 to 595 s each on 32 vCPUs (AMD EPYC 9755).", "HSEsol relaxation and search for lower states of the perfect supercell, in the DFT code (300 atoms): 53 s on one H200.", "HSEsol relaxation and search for lower states, in the DFT code, 3 runs (300 atoms): 62 to 70 s each on one H100."]}